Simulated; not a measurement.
{"formula": "La2MnRh2", "space_group": "Immm", "property": "Bader charges", "method": {"name": "r²SCAN, with Bader's analysis of the density", "program": "our DFT code", "known_error": "In our tests on over 100 crystals, our DFT code's and VASP's mean charges of an element differed by 0.01 e in the median, and by about 0.3 e at most, in perchlorates, where our DFT code's match a calculation with all the electrons."}, "notes": ["A Bader charge is not an oxidation state: in a salt it's usually smaller, and in an alloy it also counts how the atoms share the space.", "Our own script averages the atoms' charges, and gives any maximum of the density on a bond between two like atoms of a non-metal or metalloid to those atoms.", "Electrons between the atoms, as in an electride, count as an atom's unless the density has a maximum there.", "The remaining notes are on the crystal's structure and ground state.", "r²SCAN can give a metal moments that are too large, or that the real one lacks, and can choose the wrong order."], "caution": "The crystal's structure or ground state is in some doubt; see the notes after the results.", "values": {"mean_charges_e": {"La": 1.29, "Mn": 0.21, "Rh": -1.4}, "mean_basin_volumes_Å3": {"La": 22.5, "Mn": 17.6, "Rh": 24.3}}, "structure": {"cell": {"a": 4.302, "b": 5.933, "c": 8.714}, "sites": [["La", "4i", 0, 0, 0.3022], ["Mn", "2b", 0, 0.5, 0.5], ["Rh", "4g", 0, 0.2492, 0]], "relaxed_in": "r²SCAN", "starting_structure": "a guess, made by putting other elements into a known structure and scaling its cell"}, "ground_state": {"method": "r²SCAN", "program": "our DFT code", "energy_above_hull_meV_per_atom": 40, "magnetic_order": "antiferromagnetic"}, "notes_on_the_results": {"notes": ["The remaining notes are on the crystal's structure and ground state.", "In its magnetic order, a distortion strains the crystal by up to 0.5% and shifts atoms by up to 0.02 Å, which is averaged out in the structure that is given."]}, "run_times": {"this_property": ["Our DFT code, r²SCAN single point with Bader charges (10 atoms, 384 k-points, spin-polarised): 64 s on 16 vCPUs (AMD EPYC)."]}}